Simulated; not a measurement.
{"formula": "TaNi14Si", "space_group": "P4/mmm", "property": "magnetic ground state among collinear orders", "method": {"name": "r²SCAN", "program": "dft", "known_error": "On metals of V to Ni other than oxides and halides in our tests, it told rightly whether a magnet has a net moment or is an antiferromagnet in 82 of 96, made strong magnets' net moments 14% too large on average, and gave moments to 13 of 22 that have no magnetic order. Its competing phases and elements may have used any of our builds. Put on one zero, their energies agreed within 0.13 meV per atom in nine of ten, but about one magnetic run in fifty ended in another state."}, "notes": ["The moments are spins alone, and a site's is that within a sphere whose radius is about 0.4 of its atom's shortest bond.", "A label such as Ni1 counts that element's sites, in the structure's order.", "The values with spin–orbit coupling rest on a further run, with no atom moved and the spins started along c. All the others leave it out.", "Moments that are too large can reverse the polarisation's sign, as they do in iron.", "In our tests r²SCAN made most magnetic metals' net moments too large, a few by over half. A weak moment can be several times too large, and even a large one may not be real."], "caution": "Some of these results are doubtful; see the notes after them.", "values": {"magnetic_order": "ferromagnetic", "kind_of_order_is_decided_in_this_method": false, "net_moment_μB_per_formula_unit": 5.99, "magnetisation_T": 0.4, "site_moments_μB": {"Ta": -0.11, "Ni1": 0.95, "Ni2": 0.77, "Ni3": [0.75, 0.7], "Ni4": 0.15, "Ni5": 0.41}, "spin_polarisation_at_fermi_level_percent": -58, "with_spin_orbit": {"sizes_of_spin_moments_μB": {"Ni": {"from": 0.15, "to": 0.94}}, "net_spin_moment_μB_per_formula_unit": 5.81}, "without_it_on_the_same_k_points": {"sizes_of_spin_moments_μB": {"Ni": {"from": 0.15, "to": 0.94}}, "net_spin_moment_μB_per_formula_unit": 5.83}, "list_of_orders": [{"order": "parallel spins", "energy_meV_per_magnetic_atom": 0}, {"order": "spins opposed in 1/3 of the Ni5–Ni5 pairs at 3.53 Å", "energy_meV_per_magnetic_atom": 3.7}, {"order": "no moments", "energy_meV_per_magnetic_atom": 126}]}, "structure": {"cell": {"a": 4.999, "c": 6.982}, "sites": [["Ta", "1a", 0, 0, 0], ["Ni", "1b", 0, 0, 0.5], ["Ni", "1d", 0.5, 0.5, 0.5], ["Ni", "2e", 0, 0.5, 0.5], ["Ni", "2f", 0, 0.5, 0], ["Ni", "8r", 0.2553, 0.2553, 0.253], ["Si", "1c", 0.5, 0.5, 0]], "relaxed_in": "r²SCAN", "starting_structure": "a guess, made by putting other elements into a known structure and scaling its cell"}, "ground_state": {"method": "r²SCAN", "program": "dft", "energy_above_hull_meV_per_atom": 53}, "notes_on_the_results": {"notes": ["By their coarse meshes of k-points, the list's energies can be several meV off.", "The polarisation is averaged over about 0.1 eV, and is negative since it favours the minority spin.", "The magnetic order is undecided, since the lowest states are too close to rank with confidence. One of them has opposed spins and no net moment, and the values are for another.", "This is the lowest state found from 67 collinear starts. The list's distances and energies, per magnetic atom, are from rougher runs with fewer k-points, on the structure relaxed from parallel spins. With the two compared states relaxed and with the full k-points, the best other state lies 3.3 meV per magnetic atom higher. The atoms that count as magnetic here are 2/7 of the Ni.", "The search for the ground state has two passes, and its times and messages cover both. That descent is used where it ends clearly lower. The competing phases had no such descent, so a magnetic one may have a lower state too, which would raise the crystal against it. Other runs, those with parallel spins too, may have ended in higher fillings of the orbitals with no warning, so the differences between the magnetic orders can be off either way.", "The filling of the orbitals can lower the symmetry, and so split sites and k-points that would be equivalent. The space group, polarity and names of k-points here are those of the structure with any slight distortion averaged out. To within 0.01 Å, the relaxed atoms themselves have the space group Pmmm."]}}